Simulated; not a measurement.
{"formula": "AuSb2F12", "space_group": "P-1", "property": "effective masses", "method": {"name": "r²SCAN+rVV10 without spin–orbit coupling or phonons, as the bare bands' conductivity masses, averaged over each edge's carriers at 300 K", "program": "The DFT code and BoltzTraP2 26.3.1", "known_error": "We have no test on magnets or on bands as narrow as its electrons' and holes', whose masses depend strongly on the functional, and whose real carriers often hop as small polarons."}, "notes": ["A carrier's mass is the harmonic mean over directions.", "The distance to the next band is the least at one k-point, among the states within 0.1 eV of the edge.", "Spin–orbit coupling on its heavy atoms can change the masses markedly.", "The moments are held in their order, which a real crystal may have lost at 300 K. Another order, even of nearly the same energy, can halve or double a heavy mass.", "Values are capped at 50 mₑ. A heavier mass is only rough, and the interpolation's noise can make it far too light.", "The remaining notes are on the crystal's structure and ground state.", "Without a U, the gap in r²SCAN+rVV10 of a compound with moments on an open d shell can be several times too narrow.", "With spin–orbit coupling a gap in r²SCAN+rVV10 is usually too narrow, so it needn't be nearer the real one than the gap without.", "r²SCAN+rVV10 can choose the wrong magnetic order, or give one to a crystal that really has none."], "caution": "Some of these results are doubtful; see the notes after them.", "structure": {"cell": {"a": 5.035, "b": 5.234, "c": 8.485, "alpha": 78.66, "beta": 90.27, "gamma": 72.53}, "sites": [["Au", "1a", 0, 0, 0], ["Sb", "2i", 0.2452, 0.5387, 0.7251], ["F", "2i", 0.1247, 0.2431, 0.2741], ["F", "2i", 0.1559, 0.2852, 0.6258], ["F", "2i", 0.1864, 0.3148, 0.9331], ["F", "2i", 0.3222, 0.7634, 0.8718], ["F", "2i", 0.3296, 0.7577, 0.5455], ["F", "2i", 0.379, 0.6736, 0.225]], "relaxed_in": "r²SCAN+rVV10", "starting_structure": "a guess, made by putting other elements into another crystal's structure, and relaxing or resizing it with learned potentials"}, "values": {"electron_mass_mₑ": "over 50", "electron_masses_by_direction_mₑ": {"at 5° from b": "over 50", "at 13° from [10−1]": "over 50", "at 20° from [1−11]": "over 50"}, "electron_density_of_states_mass_mₑ": 26, "effective_density_of_conduction_states_at_300_K_per_cm3": 3.4e+21, "distance_to_the_next_conduction_band_of_its_spin_eV": 1.63, "hole_mass_mₑ": "over 50", "hole_masses_by_direction_mₑ": {"at 17° from [1−10]": "over 50", "at 15° from [110]": "over 50", "at 7° from the normal to the ab plane": "over 50"}, "hole_density_of_states_mass_mₑ": 22, "effective_density_of_valence_states_at_300_K_per_cm3": 2.6e+21, "distance_to_the_next_valence_band_of_its_spin_eV": 0.2}, "ground_state": {"method": "r²SCAN+rVV10", "program": "dft", "energy_above_hull_meV_per_atom": 0, "magnetic_order": "antiferromagnetic"}, "notes_on_the_results": {"notes": ["Electrons: 150 mₑ at 5° from b, 450 at 13° from [10−1] and 1500 at 20° from [1−11], with a harmonic mean of 310. Their density-of-states mass, with all bands and valleys, is 26.3 mₑ. At the edge's own wavevector, the next band of its spin lies 2.89 eV higher. Among the states within 0.1 eV of the edge, that vertical distance falls to about 1.63 eV.", "Holes: 130 mₑ at 17° from [1−10], 230 at 15° from [110] and 780 at 7° from the normal to the ab plane, with a harmonic mean of 220. Their density-of-states mass, with all bands and valleys, is 22.0 mₑ. At the edge's own wavevector, the next band of its spin lies 0.29 eV lower. Among the states within 0.1 eV of the edge, that vertical distance falls to about 0.20 eV.", "The gap of these bands, 1.61 eV, is well under HSE06's, 3.22, so their edges may be other states than the real ones, or have other shapes.", "The magnetic cell is twice as large as the crystal's primitive cell. That folds the bands, so the next band can be the same one, brought from another wavevector.", "The remaining notes are on the crystal's structure and ground state.", "The ground state's band edges weren't searched for again with spin–orbit coupling, so its gap with that may be too wide."]}, "run_times": {"this_property": ["r²SCAN+rVV10 single point with band energies, 5 runs (30 atoms, 96 k-points, spin-polarised): from 35 s (bands at 1 k-point) to 2.7 min (bands at 320 k-points) on 16 vCPUs (AMD EPYC), summing to 6.9 min.", "BoltzTraP2, band interpolation and Boltzmann transport (30 atoms, 6 bands, 71 irreducible k-points): 3 s on 4 vCPUs (Intel Xeon).", "Together these used 1.8 vCPU-hours."]}}